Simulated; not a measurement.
{"reaction": "Mo((CH3)3CN)2Cl2 + SiH2Cl2 → Mo(SiH2ClNC(CH3)3)((CH3)3CN)Cl3", "what": "Addition in the gas: the Si–Cl bond of SiH2Cl2 adds across Mo=(CH3)3CN, with Cl going to Mo.", "abbreviations": {"(CH3)3CN": "tert-butylimido, bound by N"}, "about": "One reaction of two uncharged molecules in the gas. The first is a precursor for atomic layer or chemical vapour deposition, a fragment of one or the product of its earlier exchanges, and the other a co-reactant, etchant, by-product or radical that it may meet. Such reactions run where doses overlap, and are only analogues of those on a surface. The reaction was listed by rule, so the same pair may react faster in another way, and its molecules may never have been made. Each is taken as a monomer, though some, such as BH3 and many of Al's, dimerise. Formulas show which atoms are joined, and no multiple bonds.", "method": {"program": "PySCF 2.15.1, in Gaussian basis sets with density fitting. Elements beyond Kr have scalar-relativistic core potentials, and lighter ones no relativity.", "search": "The learned potential OrbMol-v2 searched each molecule's shapes, conformers and spins. It sought the path from random guesses with the bonds half made, and by drawing the free molecules together, and followed each saddle down on both sides. Isomers of one complex are taken to interconvert freely.", "structures": "The lowest few forms of each molecule and the lowest path's saddles were relaxed in ωB97X-D3(BJ), in def2-TZVP with def2-SVP on C and H. So were that path's intermediates, and the reactants' complex and the deepest one where the potential binds them by over 34 kJ/mol, in one whole spin. That functional also gave the harmonic vibrations (by finite differences), the dipoles, the Mayer bond orders and the Hirshfeld charges, whose free atoms are spherical, spin-restricted Hartree–Fock ones.", "energies": "Single points on those structures in def2-TZVPD, with no counterpoise correction. ωB97M-V is the main method, and each molecule has the spin that is lowest in it. Open shells are unrestricted, and so is a singlet saddle, pair's complex or molecule with a partly filled d shell, where ωB97X-D3(BJ) finds that lower. Those states were tested for stability only in that functional, from which the others start. The d⁰ molecules of Cr, Ru and Os were tested too, unless a doubt says otherwise, but are taken as open shells only where all four functionals prefer that by 8 kJ/mol or more, since exact exchange favours it. Other singlet molecules are restricted and untested. r²SCAN has no exact exchange, and usually puts barriers too low. Spin–orbit coupling is left out, but for the levels of free O, OH and halogen atoms, which are from separate first-order PBE0 runs in our DFT code.", "thermal_terms": "Ideal gases at 1 bar, of rigid rotors with unscaled harmonic vibrations, each in one conformer. The entropy of modes under about 100 cm⁻¹ is damped by Grimme's formula. All the methods share these terms.", "rates": "Transition-state theory from the free reactants over each saddle, with Eckart's tunnelling. That is in series with their meeting, as hard spheres 5 Å across, and with the products' parting, by detailed balance with such a meeting (or for a single product, with its falling apart at kT/h). They're forward rates, in the limit of high pressure, with any complex in a steady state. An error of 10 kJ/mol changes one eightfold at 300 °C. The shared entropies' error can be tenfold too, and isn't in the spread."}, "known_errors": ["Against measurements on small molecules, ωB97M-V missed three of our five marks. Its reaction enthalpies are off by 7 kJ/mol on average (8%) in 27 cases with no transition metal, which passed, and by 20 (24%) in 14 with one, which missed. Its 16 rates of abstraction are off threefold on average, which passed. Its 12 other rates are off twentyfold, and their changes between like cases by 106%, which missed. The worst are its only two of transition metals: Ti(NMe2)4 with NH3 is ten million times too slow, for no known reason, and Fe(CO)4 with H2, which changes spin, 20,000 times too fast. Its 20 activation energies are off by 7 kJ/mol (42%), which missed. In that order CCSD(T), which lacks that Ti case, is off by 6%, 16%, elevenfold, eightfold and 21%. Four more cases have no calculated rate. Nearly all the rates are of silanes and germanes, and none is of Mo, W, Ru, Rh or Ir, nor of an exchange between centres, a silylation, an addition to an oxo or a transfer of O.", "In 47 random cases with a rate, most of them small, a separate search from other random starts gave one over ten times higher in 1 (2%), by 300,000 times, and over ten times lower in 2.", "DFT refines only the potential's lowest saddle for a stage, unless that fails. "], "molecules": {"Mo((CH3)3CN)2Cl2": {"spin": "singlet", "charges_e": ["Mo +0.70"], "dipole_D": 4.98, "symmetry_number": 2}, "SiH2Cl2": {"spin": "singlet", "reacting_bonds": ["Si–Cl 2.04 Å, order 1.18"], "charges_e": ["Si +0.35"], "dipole_D": 1.23, "symmetry_number": 2}, "Mo(SiH2ClNC(CH3)3)((CH3)3CN)Cl3": {"spin": "singlet", "reacting_bonds": ["Mo–Cl 2.37 Å, order 1.07", "Si–N 1.74 Å, order 0.96"], "charges_e": ["Mo +0.72", "Si +0.37"], "dipole_D": 4.31, "symmetry_number": 1}}, "the_parted_bond_in_the_product": "Si–Cl 4.06 Å, order 0.00", "reaction_enthalpy_at_298_K_kJ_mol": {"ωB97M-V": -35.7, "PW6B95-D3(BJ)": -42.2, "PBE0-D3(BJ)": -37.3, "r²SCAN-D4": -34.2, "range": "8.0 kJ/mol, 21% of their mean size", "signs": "agree"}, "of_which_zero_point_kJ_mol": 7.9, "reaction_entropy_at_298_K_J_mol_K": -198.7, "ωB97M-V_reaction_free_energy_at_1_bar_kJ_mol": {"100 °C": 38.7, "200 °C": 58.7, "300 °C": 78.6, "400 °C": 98.2}, "paths": [{"whole_spin": "singlet", "tries": 224, "path": "The lowest found. A lower one may exist.", "stages": [{"imaginary_mode_cm-1": "51i", "enthalpy_over_the_free_reactants_at_298_K_kJ_mol": {"ωB97M-V": 60.4, "PW6B95-D3(BJ)": 51.4, "PBE0-D3(BJ)": 54.9, "r²SCAN-D4": 59.4, "range": "9.0 kJ/mol, 16% of their mean size", "signs": "agree"}, "of_which_zero_point_kJ_mol": 7.8, "entropy_at_298_K_J_mol_K": -211.2, "parting": ["Si–Cl 2.29 Å, order 0.78"], "forming": ["Mo–Cl 3.42 Å, order 0.20", "Si–N 1.84 Å, order 0.76"], "charge_on_the_first_reactants_atoms_e": 0.43, "structure_Å": "Mo 0.00 0.00 0.00; C 3.04 -1.29 2.09; H 3.34 -0.25 1.90; H 3.36 -1.89 1.22; H 3.56 -1.66 2.99; C 1.53 -1.39 2.31; C 1.08 -0.50 3.47; H -0.02 -0.54 3.59; H 1.54 -0.86 4.40; H 1.38 0.54 3.31; C 1.05 -2.84 2.49; H -0.04 -2.87 2.61; H 1.53 -3.26 3.39; H 1.32 -3.45 1.62; N 0.87 -0.85 1.12; C -1.87 -1.43 -2.82; H -1.62 -2.49 -2.94; H -2.46 -1.09 -3.69; H -2.49 -1.33 -1.91; C -0.60 -0.57 -2.71; C -0.99 0.90 -2.54; H -0.10 1.55 -2.52; H -1.62 1.21 -3.38; H -1.61 1.09 -1.64; C 0.26 -0.72 -3.96; H 1.23 -0.20 -3.84; H 0.45 -1.78 -4.19; H -0.28 -0.28 -4.82; N 0.17 -1.03 -1.50; Cl -2.12 -0.16 0.77; Cl 0.81 2.12 0.08; Cl 2.95 -0.61 -1.62; Si 1.45 -2.34 -1.53; H 1.89 -2.84 -2.84; H 2.08 -2.74 -0.27; Cl -0.09 -3.91 -1.27"}]}], "rates": {"°C": [100, 200, 300, 400], "log10_rate_constant_cm3_per_molecule_and_s": {"ωB97M-V": [-25.9, -23.9, -22.6, -21.6], "PW6B95-D3(BJ)": [-24.6, -22.9, -21.8, -20.9], "PBE0-D3(BJ)": [-25.1, -23.3, -22.1, -21.2], "r²SCAN-D4": [-25.8, -23.8, -22.5, -21.6], "range": [1.3, 1.0, 0.8, 0.7]}, "ωB97M-V_log10_chance_per_collision": [-16.3, -14.4, -13.1, -12.2], "ωB97M-V_limited_at_300_°C_by": "a saddle", "ωB97M-V_tunnelling_factor_at_the_highest_saddle": [1.0, 1.0, 1.0, 1.0]}, "doubts": ["A single product has to lose its energy in collisions, so at a reactor's low pressure the rate can be far lower, or the product may fall apart in another way.", "Some of these results are doubtful; see the notes after them."], "notes_on_the_results": {"doubts": ["On the potential the singlet saddle's descent towards the reactants stops in a strained form, about 57 kJ/mol over them. The way between the two wasn't sought, so the barrier may be higher."]}, "run_times": ["search over shapes, conformers and spins, with the learned potential OrbMol-v2, 2 runs (31 to 36 atoms): 95 to 187 s each on 16 vCPUs (Intel Xeon).", "ωB97X-D3(BJ) relaxations and vibrations, and single points in four functionals, in PySCF (31 atoms): 3,933 s on 16 vCPUs (AMD EPYC).", "search over shapes, conformers and spins, with the learned potential OrbMol-v2 (5 atoms): 13 s on 4 vCPUs (Intel Xeon).", "ωB97X-D3(BJ) relaxations and vibrations, and single points in four functionals, in PySCF (5 atoms): 66 s on 4 vCPUs (AMD EPYC).", "ωB97X-D3(BJ) relaxations and vibrations, and single points in four functionals, in PySCF (36 atoms): 12,881 s on 32 vCPUs (AMD EPYC).", "search for a reaction's path, with the learned potential OrbMol-v2, 2 runs (36 atoms): 1,512 to 3,608 s each on 16 vCPUs (AMD EPYC, Intel Xeon).", "ωB97X-D3(BJ) saddle search and vibrations, and single points in four functionals, in PySCF (36 atoms): 5,584 s on 32 vCPUs (AMD EPYC)."]}